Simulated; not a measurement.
{"property": "local vibrational modes of a defect", "host": "cubic BN", "formula": "BN", "defect": "a vacancy of B paired with an interstitial H", "symbol": "v_B–H_i", "charge": "-2", "space_group_of_the_host": "F-43m", "series": ["Local modes of an interstitial H paired with another defect, in cubic BN", "Local modes of v_B–H_i in cubic BN, by charge", "Local modes of v_B–H_i(-2) across hosts"], "method": "Every value is calculated by DFT, and not measured, in the plane-wave PAW program VASP 6.6.1, and is in the meta-GGA r²SCAN unless it's under another method's name. The cell has 96 sites, on the lattice of r²SCAN in our DFT code, with one mean-value k-point, a cutoff of 500 eV and the PAW files B_GW, H_GW and N_GW_new. Its charge has a uniform background, and its forces no correction for that. Each run began with a rough one in PBEsol, from neutral atoms, whose mismatch in charge can set off a BRMIX warning there. The form and spin that it starts from were the lowest at this charge in HSE06, in a search of many sites, shapes and spins in our DFT code, on an earlier build, in which this charge is stable for some Fermi levels. That leaves out states whose carrier spreads into the host's bands. Such a search misses a lower form in about 4% of cases. r²SCAN relaxed that start, and moved the light atom (H#1) by ±0.02 Å along three axes. The other force constants began as the perfect supercell's in r²SCAN, with guessed springs for new bonds. Those that a local mode needs were then calculated, by further moves along it, until at least 95% of it lay along calculated moves. That analysis is by our own code. To compare methods, the screened hybrid HSE06 and the GGAs PBEsol and RPBE were each set to relax the defect in that cell, and to move it there along the highest of those modes, up to three (only the highest of a degenerate set), allowing for a small change in their shape. All keep that one lattice. Each method's own would change its values. A stretch's anharmonic levels solve Schrödinger's equation on r²SCAN's curve along that mode alone. That leaves out its coupling to bends, rotation and the neighbours' own motion, which matters most for H between two atoms or in a strong hydrogen bond. There is no dispersion term, spin–orbit coupling, temperature or zero-point expansion of the lattice.", "lab_check": "For modes of H, r²SCAN passed a check against 43 measured lines, mostly stretches, in Si, Ge, III–V and II–VI compounds and oxides. Taking the anharmonic fundamental where one is given, it was 3.3% off on average and 12% at worst, and its changes between defects in one host were 15% off, with the right sign in all 61 that were over 3%. Ten of those stretches have only a harmonic value, which was 5% too high on average. With the same anharmonic shifts, HSE06 was about 4% off (mostly too high), PBEsol 6% (mostly too low) and RPBE 3%. Over both H and heavier atoms, 45 isotope shifts were 4.6% off. Most of the measured lines were read in abstracts, reviews and tables, and no mode in a gap of the host's bands was among them.", "known_error": "In 95 defects in oxides, nitrides and other crystals with wide gaps, a cell of about twice this size changed local modes by 0.5% on average and 2.6% at most, but for one that relaxed otherwise. A 2×2×2 k-mesh changed those of about 120 defects by 0.2% on average and 3% at most. Harder PAW files at 950 eV changed 115 defects' modes by 0.5% on average and 7% at most. Moving every atom changed three defects' by at most 0.2%. A mode near a band's edge can count as local in one cell and not in another, and one can be missed if it's weakly localised, above all in a gap, or if it lies mostly on a displaced neighbour. Under 1,000 cm⁻¹ HSE06's values, which come from its forces, are now and then rough. ", "definitions": "A local mode here lies outside the perfect crystal's phonon bands (over 1% above their top, or in a gap and 2.5% clear of them), and has at least 30% of its kinetic energy on the light atoms and their neighbours. The defect's other atoms may have modes of their own, which are given apart, and only where they were calculated and lie over 2% above the bands. The point group is that of the atoms within about 3 Å of the defect, to 0.05 Å. Modes that it makes degenerate are given as one, at their mean, since the cell's shape and its k-points can split them, and can lower the point group too. Wavenumbers are harmonic unless they're called anharmonic, and are for each element's commonest isotope. Whether a mode shows in infrared absorption or Raman scattering isn't calculated. A light atom's force constants and own wavenumbers are with every other atom held, along its three principal axes, and aren't lines of a spectrum. Its quartiles are those of the wavenumbers among which its kinetic energy along that axis is shared once all atoms move. Inside the host's bands these are rough, since they rest mostly on the perfect crystal's force constants, and are no sharp lines. A small v is a vacancy.", "structure_in_r²SCAN": {"shape": "One H lies between the sites, with 1 N at 1.05 Å. A 4-fold site of B is empty, 0.60 Å from the H.", "point_group": "C3v", "atoms_Å": {"H#1": "0.000 0.000 0.000", "N#2": "0.599 0.609 0.613", "N#3": "0.627 -1.310 -1.306"}, "largest_force_left_eV/Å": 0.002}, "electrons_in_r²SCAN": {"net_spin_μB": 0, "least_gap_within_one_spin_at_the_k_point_eV": 4.35, "energies_of_other_net_spins_above_it_unrelaxed_eV": {"2 μB": 4.54}}, "top_of_the_host's_phonon_bands_in_r²SCAN": "1312 cm⁻¹, from the force constants of a perfect cell of 216 sites. Those lack the long-range field of the longest longitudinal optical waves, which may lie higher, or in a gap. Without that field a gap among the optical bands can also close, and a mode in it then isn't listed.", "local_modes": [{"r²SCAN_wavenumber_cm⁻¹": 2871, "degeneracy": 1, "lies": "119% above the host's phonon bands", "motion": "It mainly stretches N#2–H#1.", "shares_of_its_kinetic_energy": {"H#1": 0.93, "N#2": 0.07}, "moves_for_a_longest_of_1": {"H#1": "-0.58 -0.58 -0.58", "N#2": "0.04 0.04 0.04"}, "changes_of_bonds_with_those_moves": {"H#1–N#2": 1.07}, "direction_of_H#1's_move": "0° from a ⟨111⟩ direction", "isotopes_in_r²SCAN": [{"change": "D in place of H at H#1", "wavenumber_cm⁻¹": 2104, "shift_cm⁻¹": -767.6, "ratio_of_H's_to_D's": 1.365}, {"change": "¹⁵N in place of ¹⁴N at N#2", "wavenumber_cm⁻¹": 2865, "shift_cm⁻¹": -6.2}], "anharmonic_in_r²SCAN": {"fundamental_cm⁻¹": 2584, "change_from_the_harmonic_%": -10.0, "first_overtone_cm⁻¹": 4837, "fundamental_with_D_cm⁻¹": 1953, "ratio_of_H's_to_D's": 1.323, "change_in_N#2–H#1_in_Å_and_energy_in_eV": ["-0.284 2.544", "-0.142 0.421", "0.000 0.000", "0.142 0.199", "0.284 0.548", "0.426 0.848", "0.568 1.046", "0.710 1.160"], "notes": ["Of the terms that are left out, the neighbours' giving way to its mean pull would by itself lower it by roughly 1%."]}, "by_method_cm⁻¹": {"r²SCAN": 2871, "HSE06": 2902, "PBEsol": 2602, "RPBE": 2759}, "methods'_range_as_%_of_their_mean": 10.8}], "light_atoms_in_r²SCAN": [{"atom": "H#1", "neighbours_Å": {"N#2": 1.052}, "nearest_N_O_or_F_that_it_faces": "N#3, at 1.95 Å from it and 2.71 Å from N#2, with an angle of 127° at the H", "principal_axes": [{"axis": "-0.58 -0.58 -0.58", "force_constant_eV/Å²": 28.6, "own_wavenumber_cm⁻¹": 2778, "quartiles_cm⁻¹": [2870, 2870, 2870]}, {"axis": "-0.11 -0.65 0.75", "force_constant_eV/Å²": 5.11, "own_wavenumber_cm⁻¹": 1174, "quartiles_cm⁻¹": [1060, 1240, 1320]}, {"axis": "-0.81 0.50 0.31", "force_constant_eV/Å²": 4.92, "own_wavenumber_cm⁻¹": 1152, "quartiles_cm⁻¹": [1050, 1200, 1320]}], "harmonic_zero_point_energy_saved_by_D_meV": 90}], "bonds_by_method_Å": {"H#1–N#2": {"r²SCAN": 1.052, "HSE06": 1.052, "PBEsol": 1.079, "RPBE": 1.061}, "H#1···N#3": {"r²SCAN": 1.953, "HSE06": 1.958, "PBEsol": 1.926, "RPBE": 1.933}}, "host_crystal": {"primitive_cell_Å": ["1.8049 -1.8049 0.0000", "-1.8049 0.0000 -1.8049", "1.8049 1.8049 0.0000"], "supercell_matrices": {"96 sites": [[2, -2, 0], [4, 3, 3], [-2, 1, 3]]}}, "run_times": ["r²SCAN relaxation, force constants and local modes, in VASP, in the small cell (96 atoms): 1,553 s on 16 vCPUs (Intel Xeon).", "HSE06 relaxation and displacements, in VASP, in the small cell (96 atoms): 927 s on 16 vCPUs (AMD EPYC).", "PBEsol relaxation and displacements, in VASP, in the small cell (96 atoms): 113 s on 16 vCPUs (Intel Xeon).", "RPBE relaxation and displacements, in VASP, in the small cell (96 atoms): 122 s on 16 vCPUs (AMD EPYC).", "r²SCAN single point at another spin, in VASP, in the small cell (96 atoms): 102 s on 16 vCPUs (Intel Xeon)."]}